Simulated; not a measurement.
{"formula": "Zr4NiGa3", "space_group": "Pmm2", "property": "orbital make-up of the electronic states", "method": {"name": "r²SCAN, with Löwdin's projections of the states", "program": "our DFT code", "known_error": "In our tests on 61 crystals, our DFT code and VASP agreed within 0.05 eV on a centre and 1 point on a share nine times in ten, but another choice of orbitals often changes a share by 10 to 60% of itself, and typically moves a centre by 0.1 eV, or by 0.3 for an early metal's d and 0.7 for a metal's p."}, "notes": ["Our DFT code projects the states on free atoms' orbitals, made orthogonal by Löwdin's method, and our own script averages over energy, so counts and shares are approximate.", "A shell's centre is the mean energy of the middle 80% of its filled states, over all its element's atoms, and its marks are the means around their 10% and 90% points. Its count includes its share of the bonds, so a formally empty shell has one too.", "Energies are from the Fermi level, and states are counted down to −12 eV, or −17 for Zr 4d, Ga 4s and Ga 4p. A shell may have gaps between its marks, so its centre is a mean and needn't be a level. Weight in a distant band can pull a mark far out, and the centre too.", "Densities of states are of both spins, and are converged to about 5%, except beside narrow peaks and in dips. Those at the Fermi level are averaged over about 0.1 eV, so beside a steep edge they take in its tail.", "The rest of the states lies in shells that aren't named, such as most elements' outer s, or in no orbital, as between the atoms. Most metals' empty p shells aren't projected on, so their neighbours' counts and shares take in part of that weight."], "values": {"filled_shells": {"Zr 4d": {"electrons_per_atom": 3.0, "centre_eV": -1.63, "lower_mark_eV": -4.8, "upper_mark_eV": -0.3}, "Ni 3d": {"electrons_per_atom": 8.7, "centre_eV": -2.3, "lower_mark_eV": -2.9, "upper_mark_eV": -1.4}, "Ga 4s": {"electrons_per_atom": 1.1, "centre_eV": -6.67, "lower_mark_eV": -8.7, "upper_mark_eV": -3.2}, "Ga 4p": {"electrons_per_atom": 2.5, "centre_eV": -2.33, "lower_mark_eV": -5.8, "upper_mark_eV": -0.6}}, "states_at_the_fermi_level_per_eV_per_atom": 0.76, "mean_states_per_eV_per_atom_in_ranges_from_the_fermi_level": {"−1.5 to 0 eV": 0.9, "−0.3 to 0 eV": 0.73, "0 to 0.3 eV": 0.89, "0 to 1.5 eV": 0.58}, "shares_at_the_fermi_level_percent": {"Zr 4d": 70, "Ni 3d": 11, "Ga 4p": 11, "Ga 4s": 1, "the rest": 7}, "states_at_the_fermi_level_per_eV_per_atom_of_its_element": {"Zr 4d": 1.07, "Ni 3d": 0.68, "Ga 4s": 0.011, "Ga 4p": 0.23}}, "structure": {"cell": {"a": 3.813, "b": 3.839, "c": 10.195}, "sites": [["Zr", "1a", 0, 0, 0], ["Zr", "1b", 0, 0.5, 0.3003], ["Zr", "1c", 0.5, 0, 0.5095], ["Zr", "1d", 0.5, 0.5, 0.7896], ["Ni", "1a", 0, 0, 0.739], ["Ga", "1b", 0, 0.5, 0.5781], ["Ga", "1c", 0.5, 0, 0.2304], ["Ga", "1d", 0.5, 0.5, 0.0722]], "relaxed_in": "r²SCAN", "starting_structure": "a guess, made by putting other elements into a known structure and scaling its cell"}, "ground_state": {"method": "r²SCAN", "program": "our DFT code", "energy_above_hull_meV_per_atom": 61, "magnetic_order": "none"}, "notes_on_the_results": {"notes": ["Within 1.5 eV of the Fermi level the density of states, per eV and atom and averaged over about 0.1 eV, is highest (1.16) at −0.60 eV. Within 1.5 eV of the Fermi level it is lowest (0.32) at the upper end of that range."]}, "run_times": {"this_property": ["Our DFT code, r²SCAN single point with density of states (8 atoms, 324 k-points, 2,023-point k-mesh for the density of states): 60 s on 16 vCPUs (Intel Xeon)."]}}